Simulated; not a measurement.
{"property": "local vibrational modes of a defect", "host": "Hf₀.₅Zr₀.₅O₂ in hafnia's polar orthorhombic form, with Hf and Zr in alternate (001) planes", "formula": "HfZrO4", "defect": "Si on a site of Hf paired with a vacancy of Zr", "symbol": "Si_Hf–v_Zr", "charge": "-4", "space_group_of_the_host": "Pc", "series": ["Local modes of Si on a site of Hf paired with another defect, in Hf₀.₅Zr₀.₅O₂ in hafnia's polar orthorhombic form, with Hf and Zr in alternate (001) planes", "Local modes of Si_Hf–v_Zr in Hf₀.₅Zr₀.₅O₂ in hafnia's polar orthorhombic form, with Hf and Zr in alternate (001) planes, by charge", "Local modes of Si_Hf–v_Zr(-4) across hosts"], "method": "Every value is calculated by DFT, and not measured, in the plane-wave PAW program VASP 6.6.1, and is in the meta-GGA r²SCAN unless it's under another method's name. The cell has 96 sites, on the lattice of r²SCAN in our DFT code, with one mean-value k-point, a cutoff of 500 eV and the PAW files Hf_sv_GW, O_GW_new, Si and Zr_sv_GW. Its charge has a uniform background, and its forces no correction for that. Each run began with a rough one in PBEsol, from neutral atoms, whose mismatch in charge can set off a BRMIX warning there. The form and spin that it starts from were the lowest at this charge in HSE06, in a search of many sites, shapes and spins in our DFT code, on an earlier build, in which this charge is stable for some Fermi levels. That leaves out states whose carrier spreads into the host's bands. Such a search misses a lower form in about 4% of cases. r²SCAN relaxed that start, and moved the light atom (Si#1) by ±0.02 Å along three axes. The other force constants began as the perfect supercell's in r²SCAN, with guessed springs for new bonds. Those that a local mode needs were then calculated, by further moves along it, until at least 95% of it lay along calculated moves. That analysis is by our own code. To compare methods, the screened hybrid HSE06 and the GGAs PBEsol and RPBE were each set to relax the defect in that cell, and to move it there along the highest of those modes, up to three (only the highest of a degenerate set), allowing for a small change in their shape. All keep that one lattice. Each method's own would change its values. There is no dispersion term, spin–orbit coupling, temperature or zero-point expansion of the lattice.", "lab_check": "For modes of heavier atoms, r²SCAN passed a check against 45 measured lines in semiconductors, with none in an oxide. It found no mode for one. Its harmonic values of the rest were 2.0% off on average and 9% at worst, and its changes between defects in one host were 8% off, with the right sign in 269 of the 270 that were over 3%. HSE06 was about 2% off, and PBEsol and RPBE 3 to 4% too low. Over both H and heavier atoms, 45 isotope shifts were 4.6% off. Most of the measured lines were read in abstracts, reviews and tables, and no mode in a gap of the host's bands was among them.", "known_error": "In 95 defects in oxides, nitrides and other crystals with wide gaps, a cell of about twice this size changed local modes by 0.5% on average and 2.6% at most, but for one that relaxed otherwise. A 2×2×2 k-mesh changed those of about 120 defects by 0.2% on average and 3% at most. Harder PAW files at 950 eV changed 115 defects' modes by 0.5% on average and 7% at most. Moving every atom changed three defects' by at most 0.2%. A mode near a band's edge can count as local in one cell and not in another, and one can be missed if it's weakly localised, above all in a gap, or if it lies mostly on a displaced neighbour. Under 1,000 cm⁻¹ HSE06's values, which come from its forces, are now and then rough. ", "definitions": "A local mode here lies outside the perfect crystal's phonon bands (over 1% above their top, or in a gap and 2.5% clear of them), and has at least 30% of its kinetic energy on the light atoms and their neighbours. The defect's other atoms may have modes of their own, which are given apart, and only where they were calculated and lie over 2% above the bands. The point group is that of the atoms within about 3 Å of the defect, to 0.05 Å. Modes that it makes degenerate are given as one, at their mean, since the cell's shape and its k-points can split them, and can lower the point group too. Wavenumbers are harmonic unless they're called anharmonic, and are for each element's commonest isotope. Whether a mode shows in infrared absorption or Raman scattering isn't calculated. A light atom's force constants and own wavenumbers are with every other atom held, along its three principal axes, and aren't lines of a spectrum. Its quartiles are those of the wavenumbers among which its kinetic energy along that axis is shared once all atoms move. Inside the host's bands these are rough, since they rest mostly on the perfect crystal's force constants, and are no sharp lines. A small v is a vacancy.", "structure_in_r²SCAN": {"shape": "One Si lies between the sites, with 4 O at 1.58 to 1.68 Å and 1 Hf at 2.91 Å. A 7-fold site of Hf is empty, 1.48 Å from the Si. A 7-fold site of Zr is empty, 2.49 Å from the Si. The two empty sites are 3.72 Å apart.", "point_group": "C1", "atoms_Å": {"Si#1": "0.000 0.000 0.000", "O#2": "1.324 0.162 0.847", "O#3": "-0.099 0.779 -1.433", "O#4": "-1.293 0.760 0.739", "O#5": "-0.574 -1.564 0.238", "Hf#6": "-1.898 1.972 -0.974", "O#7": "-0.164 0.850 3.701"}, "largest_force_left_eV/Å": 0.01}, "electrons_in_r²SCAN": {"net_spin_μB": 0, "least_gap_within_one_spin_at_the_k_point_eV": 4.36, "energies_of_other_net_spins_above_it_unrelaxed_eV": {"2 μB": 4.46}}, "top_of_the_host's_phonon_bands_in_r²SCAN": "784 cm⁻¹, from the force constants of a perfect cell of 144 sites. Those lack the long-range field of the longest longitudinal optical waves, which may lie higher, or in a gap. Without that field a gap among the optical bands can also close, and a mode in it then isn't listed.", "local_modes": [{"r²SCAN_wavenumber_cm⁻¹": 1053, "degeneracy": 1, "lies": "34% above the host's phonon bands", "motion": "It mainly stretches O#2–Si#1.", "shares_of_its_kinetic_energy": {"O#2": 0.6, "Si#1": 0.36}, "moves_for_a_longest_of_1": {"Si#1": "-0.47 0.04 -0.34", "O#2": "0.86 0.04 0.50", "O#3": "0.00 -0.06 0.14", "O#4": "0.03 -0.04 -0.01"}, "changes_of_bonds_with_those_moves": {"Si#1–O#2": 1.57, "Si#1–O#3": -0.5, "Si#1–O#4": -0.28, "Si#1–Hf#6": -0.45}, "isotopes_in_r²SCAN": [{"change": "³⁰Si in place of ²⁸Si at Si#1", "wavenumber_cm⁻¹": 1041, "shift_cm⁻¹": -12.3}, {"change": "¹⁸O in place of ¹⁶O at O#2", "wavenumber_cm⁻¹": 1019, "shift_cm⁻¹": -34.4}], "by_method_cm⁻¹": {"r²SCAN": 1053, "HSE06": 1061, "PBEsol": 1025, "RPBE": 1034, "r²SCAN with harder PAW files at 950 eV": 1057}, "methods'_range_as_%_of_their_mean": 3.4}, {"r²SCAN_wavenumber_cm⁻¹": 897, "degeneracy": 1, "lies": "14% above the host's phonon bands", "motion": "It mainly stretches O#3–Si#1.", "shares_of_its_kinetic_energy": {"O#3": 0.52, "Si#1": 0.33, "O#2": 0.06, "O#5": 0.03}, "moves_for_a_longest_of_1": {"Si#1": "-0.13 -0.40 0.43", "O#2": "0.31 -0.01 0.15", "O#3": "0.00 0.45 -0.89", "O#4": "-0.10 0.04 0.04", "O#5": "0.06 0.21 -0.04"}, "changes_of_bonds_with_those_moves": {"Si#1–O#2": 0.26, "Si#1–O#3": 1.55, "Si#1–O#5": -0.7, "Si#1–Hf#6": 0.33}, "isotopes_in_r²SCAN": [{"change": "³⁰Si in place of ²⁸Si at Si#1", "wavenumber_cm⁻¹": 888, "shift_cm⁻¹": -9.5}, {"change": "¹⁸O in place of ¹⁶O at O#3", "wavenumber_cm⁻¹": 873, "shift_cm⁻¹": -24.6}], "by_method_cm⁻¹": {"r²SCAN": 897, "HSE06": 905, "PBEsol": 871, "RPBE": 883, "r²SCAN with harder PAW files at 950 eV": 896}, "methods'_range_as_%_of_their_mean": 3.8}, {"r²SCAN_wavenumber_cm⁻¹": 831, "degeneracy": 1, "lies": "6% above the host's phonon bands", "motion": "It's mostly a motion of other atoms, with under a tenth of its kinetic energy on Si#1.", "shares_of_its_kinetic_energy": {"O#7": 0.33, "O#4": 0.23, "O#5": 0.1, "Si#1": 0.08, "O#2": 0.03}, "moves_for_a_longest_of_1": {"Si#1": "0.33 0.02 -0.17", "O#2": "0.26 -0.05 0.12", "O#3": "-0.04 0.09 -0.19", "O#4": "-0.65 0.35 0.40", "O#5": "-0.19 -0.52 0.05", "O#7": "-0.68 0.73 -0.05"}, "changes_of_bonds_with_those_moves": {"Si#1–O#4": 1.16, "Si#1–O#5": 0.7, "Si#1–Hf#6": 0.14}, "isotopes_in_r²SCAN": [{"change": "³⁰Si in place of ²⁸Si at Si#1", "wavenumber_cm⁻¹": 830, "shift_cm⁻¹": -1.6}], "by_method_cm⁻¹": {"r²SCAN": 831, "HSE06": 841, "PBEsol": 809, "RPBE": 815, "r²SCAN with harder PAW files at 950 eV": 831}, "methods'_range_as_%_of_their_mean": 3.9}, {"r²SCAN_wavenumber_cm⁻¹": 824, "degeneracy": 1, "lies": "5% above the host's phonon bands, but so near them that the longest longitudinal optical waves, which the cell lacks, may reach it", "motion": "It's mostly a motion of other atoms, with under a tenth of its kinetic energy on Si#1.", "shares_of_its_kinetic_energy": {"O#7": 0.3, "O#4": 0.21, "O#5": 0.14, "Si#1": 0.09, "O#3": 0.02}, "moves_for_a_longest_of_1": {"Si#1": "0.37 0.08 -0.13", "O#2": "0.20 -0.08 0.11", "O#3": "-0.02 0.12 -0.25", "O#4": "-0.66 0.32 0.39", "O#5": "-0.22 -0.64 0.08", "O#7": "0.66 -0.75 0.05"}, "changes_of_bonds_with_those_moves": {"Si#1–O#3": 0.14, "Si#1–O#4": 1.14, "Si#1–O#5": 0.91, "Si#1–Hf#6": 0.13}, "isotopes_in_r²SCAN": [{"change": "³⁰Si in place of ²⁸Si at Si#1", "wavenumber_cm⁻¹": 820, "shift_cm⁻¹": -3.1}]}], "light_atoms_in_r²SCAN": [{"atom": "Si#1", "neighbours_Å": {"O#2": 1.581, "O#3": 1.634, "O#4": 1.672, "O#5": 1.683, "Hf#6": 2.905}, "principal_axes": [{"axis": "-0.76 0.23 -0.61", "force_constant_eV/Å²": 57.0, "own_wavenumber_cm⁻¹": 744, "quartiles_cm⁻¹": [380, 580, 1050]}, {"axis": "0.60 0.60 -0.53", "force_constant_eV/Å²": 42.0, "own_wavenumber_cm⁻¹": 639, "quartiles_cm⁻¹": [370, 540, 900]}, {"axis": "-0.24 0.77 0.59", "force_constant_eV/Å²": 28.6, "own_wavenumber_cm⁻¹": 527, "quartiles_cm⁻¹": [190, 420, 760]}]}], "bonds_by_method_Å": {"mean from Si#1 to O#2 and O#3": {"r²SCAN": 1.607, "HSE06": 1.606, "PBEsol": 1.619, "RPBE": 1.616, "r²SCAN with harder PAW files at 950 eV": 1.61}}, "host_crystal": {"primitive_cell_Å": ["0.0000 5.0511 0.0000", "-0.0077 0.0000 5.0781", "5.2654 0.0000 -0.0080"], "supercell_matrices": {"96 sites": [[0, 0, 2], [1, 2, 0], [-2, 0, 1]]}}, "run_times": ["r²SCAN relaxation, force constants and local modes, in VASP, in the small cell (95 atoms): 8,663 s on 16 vCPUs (Intel Xeon).", "HSE06 relaxation and displacements, in VASP, in the small cell (95 atoms): 10,007 s on 32 vCPUs (AMD EPYC).", "PBEsol relaxation and displacements, in VASP, in the small cell (95 atoms): 1,260 s on 16 vCPUs (Intel Xeon).", "RPBE relaxation and displacements, in VASP, in the small cell (95 atoms): 1,920 s on 16 vCPUs (AMD EPYC).", "r²SCAN relaxation and displacements, in VASP, in the small cell, with harder PAW files at 950 eV (95 atoms): 11,897 s on 16 vCPUs (Intel Xeon).", "r²SCAN single point at another spin, in VASP, in the small cell (95 atoms): 390 s on 16 vCPUs (Intel Xeon)."]}